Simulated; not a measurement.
{"formula": "TlSrIO6", "space_group": "P-31c", "property": "effective masses", "method": {"name": "r²SCAN without spin–orbit coupling or phonons, as the bare bands' conductivity masses, averaged over each edge's carriers at 300 K", "program": "The DFT code and BoltzTraP2 26.3.1", "known_error": "We have no test on bands as narrow as its holes', whose masses depend strongly on the functional, and whose real carriers often hop as small polarons, while in our tests the electrons' masses of 12 semiconductors were 8% off HSE06's."}, "notes": ["A carrier's mass is the harmonic mean over directions.", "The distance to the next band is the least at one k-point, among the states within 0.1 eV of the edge.", "Coordinates of k are in the reciprocal axes of the conventional cell.", "The remaining notes are on the crystal's structure and ground state.", "The gap in r²SCAN is typically 20 to 30% too narrow, by our tests."], "values": {"electron_mass_mₑ": 0.45, "electron_masses_by_direction_mₑ": {"in the ab plane": 0.4, "along c": 0.6}, "electron_density_of_states_mass_mₑ": 0.45, "effective_density_of_conduction_states_at_300_K_per_cm3": 7.5e+18, "conduction_bottom_at": "Γ", "distance_to_the_next_conduction_band_eV": 0.73, "hole_mass_mₑ": 11, "hole_masses_by_direction_mₑ": {"in the ab plane": 11, "along c": 11}, "hole_density_of_states_mass_mₑ": 13, "effective_density_of_valence_states_at_300_K_per_cm3": 1.2e+21, "valence_top_at": "near k = (0.66, −0.32, 0.49)", "distance_to_the_next_valence_band_eV": 0.0}, "structure": {"cell": {"a": 5.546, "c": 10.319}, "sites": [["Tl", "2c", "1/3", "2/3", 0.25], ["Sr", "2b", 0, 0, 0], ["I", "2d", "2/3", "1/3", 0.25], ["O", "12i", 0.0495, 0.3942, 0.6442]], "relaxed_in": "r²SCAN", "starting_structure": "a guess, made by putting other elements into another crystal's structure, and relaxing or resizing it with learned potentials"}, "ground_state": {"method": "r²SCAN", "program": "dft", "energy_above_hull_meV_per_atom": 0, "magnetic_order": "none"}, "run_times": {"this_property": ["r²SCAN single point with band energies, 2 runs (18 atoms, 48 k-points): 14 s (bands at 1 k-point) and 24 s (bands at 35 k-points) on 4 vCPUs (Intel Xeon).", "r²SCAN single point with band energies, 4 runs (18 atoms, 48 k-points): from 11 s (bands at 70 k-points) to 46 s (bands at 320 k-points) on 16 vCPUs (Intel Xeon), summing to 1.7 min.", "BoltzTraP2, band interpolation and Boltzmann transport (18 atoms, 8 bands, 267 irreducible k-points): 4 s on 4 vCPUs (AMD EPYC).", "Together these used 29 vCPU-minutes."]}}